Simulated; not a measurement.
{"what": "One Ar atom of 25 eV hits β-Si₃N₄(0001) with 6.0 NH₂ and 6.0 NH per nm², after 6.0 exchanges per nm² of NH₂ for Cl, along the normal, as an ion from a plasma would", "aimed_at": "a point 0.1 Å from the highest Si atom", "series": "Other records change one of the energy, the projectile, the angle, the aim and the surface.", "method": "Born–Oppenheimer dynamics on r²SCAN forces from plane-wave PAW DFT in VASP, at a cutoff of 400 eV, with the PAW files Si_GW, N_GW_new, H_GW, Cl_h and Ar_GW, the Γ point, Gaussian smearing of 0.08 eV and no dipole correction. Our script moved the atoms by velocity Verlet, with a varying time step. The slab was relaxed in r²SCAN, to forces of 0.04 eV/Å, and starts at rest, with no thermal or zero-point motion. The Ar arrives as a neutral atom with 25 eV far from the surface, and stands for an ion that has been neutralised on its way in. The atoms at the slab's back are on weak springs, with friction and a mass of at least 16 daltons, so that they take up the shock as a deep solid would. Atoms over 4.9 Å to the side of the first contact have a weaker friction, which takes up what would have spread sideways, unless the projectile has touched them or they're off their sites. Spin-polarised states are tried as atoms come loose. They're also tried every 70 steps while a bond is broken. If a trial's state is lower, and the atom or group that gains the moment is loose, that gets the difference back as motion, having been pulled back by too high a state. Otherwise the difference is lost. Whatever comes clear of the slab is taken out of the cell, and its energy is corrected for the rest of its way by calculating it and the slab apart. The run ends 60 fs after the last atom had 1 eV or was on its way out, or at a limit of time or steps. It goes on for up to 510 fs after the hardest collision while a halogen, or a projectile heavier than He, is driven in and most of the energy is potential, since it may then rebound. If a bond has changed, an atom other than H is over 2 Å from its place, or the slab has gained or lost an atom, it's then relaxed with its back held, which is a sudden quench.", "surface": "The slab was cut from the bulk crystal, with five atomic planes. Its lowest layers are held at the bulk's places, and their cut bonds are capped with H. Its top was annealed with the learned potential PET-MAD-S 1.6, and r²SCAN+rVV10 then chose among several forms. The crystal's own narrow channels run straight through the slab, to its held back. The modified layer is the lowest of 15,100 structures that a search on learned potentials tried, of which r²SCAN+rVV10 in our DFT code relaxed and ranked the best. It needn't be the form that a plasma leaves. The cell is Si₄₅Cl₉N₆₀H₂₇, over 150 Å², and 8.8 Å thick. Here only 60 atoms count as its back, and the rest are free. Before the impact, as judged by distance, 9 of the cell's 9 Cl atoms are already bonded to the host (as 9 SiCl).", "known_errors": "This is one trajectory, and no yield or mean. The first collision changes smoothly with the aim and the energy, but what leaves and what damage stays can change wholly with a shift of a few tenths of an Å, as a real surface's vibrations would bring. The surface is undamaged, where one under a plasma is soon disordered. The electrons stay in their ground state, so an ion's neutralisation energy and any heating of the electrons are left out. Along the part of its path that lies no more than 1 Å outside the slab, Lindhard and Scharff's formula puts the projectile's loss to them at 0.6 eV (2% of its energy), which is only a rough guide for so slow an atom, and ignores the slab's gap, which should lessen it. The usual cells' sizes and frictions were tested with the learned potential NEP89 and a ZBL repulsion, on 780 impacts of Ar at 25 to 75 eV on 13 surfaces, against cells of about 800 to 1,500 atoms, which for the amorphous ones were wider but no deeper. The projectile's fate was the same in 97%, and the energy that it kept differed by a mean 0.4% of the impact's. Where either cell lost an atom off its top, both lost as many in about 70%. The counts of broken bonds differed by 28% of their mean. This sort of impact hasn't been checked against measurements.", "depths": "Depths count down from the host's top, which is the highest atom of its own elements in the slab at rest, outside any loose molecule, and are negative above that. Bonds are judged by distance.", "first_atoms_near_the_line_of_flight_in_r²SCAN": [{"atom": "Cl", "depth_Å": -1.73, "off_the_line_by_Å": 1.0, "bonded_to": "1 Si", "its_shortest_bond_Å": 2.07, "Bader_charge_e": -0.77}, {"atom": "Si", "depth_Å": 0.07, "off_the_line_by_Å": 0.1, "bonded_to": "1 Cl and 3 N", "its_shortest_bond_Å": 1.69, "Bader_charge_e": 3.04}, {"atom": "N", "depth_Å": 0.0, "off_the_line_by_Å": 1.64, "bonded_to": "3 Si", "its_shortest_bond_Å": 1.71, "Bader_charge_e": -2.3}, {"atom": "N", "depth_Å": 0.14, "off_the_line_by_Å": 1.78, "bonded_to": "2 Si and 1 H", "its_shortest_bond_Å": 1.02, "Bader_charge_e": -2.04}], "outcome_in_r²SCAN": "The Ar is reflected, and keeps 2.32 eV (9.3% of its energy). Nothing else leaves within 442 fs. No bond is left broken or new.", "the_trajectory_in_r²SCAN": {"fs": 442, "steps": 300, "the_projectile's_greatest_depth_Å": -1.64, "its_closest_approaches_Å": {"Cl": 1.79, "H": 2.13, "N": 2.26, "Si": 2.43}, "what_came_clear": [{"what": "Ar", "through": "the top", "clear_after_fs": 225, "kinetic_energy_far_away_eV": 2.32, "degrees_from_the_normal": 28, "turned_by_degrees": 152, "cost_of_the_rest_of_its_way_when_taken_out_eV": 0.01}], "greatest_kinetic_energy_of_one_of_the_slab's_atoms_eV": {"Si": {"in_the_trajectory": 1.01, "from_a_head-on_collision_of_two_free_atoms": 24.24}, "N": {"in_the_trajectory": 2.39, "from_a_head-on_collision_of_two_free_atoms": 19.22}, "H": {"in_the_trajectory": 0.55, "from_a_head-on_collision_of_two_free_atoms": 2.4}, "Cl": {"in_the_trajectory": 11.01, "from_a_head-on_collision_of_two_free_atoms": 24.91}}, "where_the_energy_is_at_the_end_eV": {"the_motion_of_all_that_left": 2.33, "the_motion_of_all_that_stayed": 3.42, "potential_energy": 3.88, "taken_up_by_friction": 14.9, "lost_by_the_total's_error": 0.47}, "some_steps": {"columns": ["fs", "the projectile's depth, Å", "its kinetic energy, eV", "its nearest atom, Å", "the slab's kinetic energy, eV", "the potential energy, eV"], "rows": [[1.2, -5.25, 25.01, "Cl 3.66", 0.0, -0.01], [7.1, -4.6, 24.91, "Cl 3.04", 0.0, 0.09], [13.0, -3.96, 23.93, "Cl 2.45", 0.01, 1.04], [19.0, -3.34, 19.13, "Cl 1.95", 0.49, 5.36], [24.2, -2.9, 12.19, "Cl 1.79", 3.61, 9.2], [27.1, -2.7, 9.94, "Cl 1.86", 6.86, 8.18], [37.6, -2.2, 8.54, "H 2.45", 11.07, 5.29], [49.6, -1.81, 3.7, "H 2.13", 7.78, 13.42], [112.5, -2.39, 1.5, "H 2.53", 9.84, 11.43], [156.0, -3.52, 1.8, "Cl 3.09", 8.24, 10.42], [177.0, -4.1, 2.08, "Cl 2.99", 8.16, 9.18], [214.5, -5.2, 2.34, "Cl 3.74", 7.42, 7.82], [255.0, null, null, null, 5.97, 7.53], [416.4, null, null, null, 3.48, 4.53]]}}, "the_hardest_collision": {"about": "The step with the greatest force on the projectile, before anything had left. Its potential energy counts from the slab at rest and the projectile far away, and is a single point in each method on r²SCAN's structures.", "fs": 24.2, "depth_Å": -2.9, "nearest_atom": "Cl", "distance_Å": 1.79, "r²SCAN_force_eV_per_Å": 25.6, "the_projectile's_kinetic_energy_eV": 12.19, "potential_energy_eV": {"r²SCAN": 9.21, "r²SCAN+rVV10": 9.08, "PBEsol": 8.57, "RPBE": 9.36}, "the_methods'_spread": "0.79 eV, which is 3% of the impact's energy", "potential_energy_in_tests_eV": {"r²SCAN with a cutoff of 600 eV": 9.17}}, "starting_structure": {"about": "36 atoms at and beneath the first contact, relaxed in r²SCAN. All places are in Cartesian Å, with x and y from the aim, and z from the host's top. The line of flight crosses x = y = 0 at z = -0.07.", "cell": [[-6.579, 11.395, 0.0], [-6.579, -11.395, 0.0], [0.0, 0.0, 22.8]], "r²SCAN_gap_on_these_k-points_eV": 4.8, "atoms": ["Cl 0.42 -0.91 1.73", "Cl -1.49 2.89 1.73", "Cl 2.75 2.64 1.73", "Cl -3.83 -1.16 1.73", "H -2.23 0.40 0.72", "H 2.95 -0.30 0.72", "H 0.97 -3.06 0.72", "H 0.96 4.53 0.72", "N 0.56 1.54 0.00", "Si -0.09 -0.03 -0.07", "Si 2.25 1.76 -0.07", "Si -0.48 2.90 -0.07", "Si -0.48 -4.70 -0.07", "Si -4.33 -2.04 -0.07", "N -1.77 0.13 -0.14", "N 2.95 0.23 -0.14", "N 0.51 -3.33 -0.14", "N 0.51 4.27 -0.14", "N 2.75 -2.26 -1.41", "N -3.82 1.54 -1.41", "Si 1.04 -2.46 -1.51", "Si -2.79 0.16 -1.51", "Si 3.44 -0.67 -1.51", "Si -3.14 3.13 -1.51", "N 0.35 -0.87 -1.52", "N -1.43 2.93 -1.52", "N 2.76 2.57 -1.52", "N -3.82 -1.23 -1.52", "N 0.56 1.54 -2.96", "Si -0.12 -0.05 -2.97", "N -1.85 0.13 -2.97", "Si 2.28 1.75 -2.97", "Si -0.48 2.93 -2.97", "N 2.99 0.16 -2.97", "N 0.54 -3.26 -2.97", "N 0.34 -0.88 -4.42"]}, "run_times": ["r²SCAN relaxation in VASP (141 atoms): 453 s on 32 vCPUs (AMD EPYC).", "single points of a free atom or molecule in VASP, in several spin states (r²SCAN), 2 runs (1 atoms): 32 to 34 s each on 16 vCPUs (AMD EPYC, Intel Xeon).", "a leg of a r²SCAN trajectory in VASP, 2 runs (142 atoms): 3,286 to 7,269 s each on 32 vCPUs (AMD EPYC).", "single points in VASP (r²SCAN, r²SCAN+rVV10, PBEsol, RPBE), 2 runs (141 to 142 atoms): 238 to 304 s each on 32 vCPUs (AMD EPYC, Intel Xeon).", "single points of a free atom or molecule in VASP, in several spin states (r²SCAN, r²SCAN+rVV10, PBEsol, RPBE) (1 atoms): 54 s on 16 vCPUs (AMD EPYC).", "r²SCAN single point in VASP, with Bader's charges by critic2 (141 atoms): 239 s on 32 vCPUs (AMD EPYC).", "single point in VASP (r²SCAN), 2 runs (141 to 142 atoms): 152 to 161 s each on 32 vCPUs (AMD EPYC, Intel Xeon)."]}